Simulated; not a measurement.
{"formula": "Y6Ir5Au", "space_group": "Immm", "property": "orbital make-up of the electronic states", "method": {"name": "r²SCAN, with Löwdin's projections of the states", "program": "our DFT code", "known_error": "In our tests on 61 crystals, our DFT code and VASP agreed within 0.05 eV on a centre and 1 point on a share nine times in ten, but another choice of orbitals often changes a share by 10 to 60% of itself, and typically moves a centre by 0.1 eV, or by 0.3 for an early metal's d and 0.7 for a metal's p."}, "notes": ["Our DFT code projects the states on free atoms' orbitals, made orthogonal by Löwdin's method, and our own script averages over energy, so counts and shares are approximate.", "A shell's centre is the mean energy of the middle 80% of its filled states, over all its element's atoms, and its marks are the means around their 10% and 90% points. Its count includes its share of the bonds, so a formally empty shell has one too.", "Energies are from the Fermi level, and states are counted down to −12 eV, or −17 for Y 4d. A shell may have gaps between its marks, so its centre is a mean and needn't be a level. Weight in a distant band can pull a mark far out, and the centre too.", "Densities of states are of both spins, and are converged to about 5%, except beside narrow peaks and in dips. Those at the Fermi level are averaged over about 0.1 eV, so beside a steep edge they take in its tail.", "The rest of the states lies in shells that aren't named, such as most elements' outer s, or in no orbital, as between the atoms. Most metals' empty p shells aren't projected on, so their neighbours' counts and shares take in part of that weight.", "The d shell of Y is wide enough to take in part of the neighbours' states, so its weight in the filled states and at the Fermi level can be too high.", "These states are calculated without spin–orbit coupling, which would split Au 5d and Ir 5d."], "values": {"filled_shells": {"Y 4d": {"electrons_per_atom": 2.1, "centre_eV": -2.85, "lower_mark_eV": -4.9, "upper_mark_eV": -0.8}, "Ir 5d": {"electrons_per_atom": 8.1, "centre_eV": -2.51, "lower_mark_eV": -3.7, "upper_mark_eV": -1.4}, "Au 5d": {"electrons_per_atom": 9.6, "centre_eV": -5.34, "lower_mark_eV": -5.6, "upper_mark_eV": -4.1}}, "states_at_the_fermi_level_per_eV_per_atom": 0.41, "mean_states_per_eV_per_atom_in_ranges_from_the_fermi_level": {"−1.5 to 0 eV": 0.44, "−0.3 to 0 eV": 0.39, "0 to 0.3 eV": 0.46, "0 to 1.5 eV": 0.58}, "shares_at_the_fermi_level_percent": {"Ir 5d": 38, "Y 4d": 37, "Au 5d": 2, "the rest": 24}, "states_at_the_fermi_level_per_eV_per_atom_of_its_element": {"Y 4d": 0.3, "Ir 5d": 0.37, "Au 5d": 0.098}}, "structure": {"cell": {"a": 4.915, "b": 6.753, "c": 14.75}, "sites": [["Y", "4g", 0, 0.2442, 0], ["Y", "8l", 0, 0.2525, 0.3305], ["Ir", "2b", 0, 0.5, 0.5], ["Ir", "4i", 0, 0, 0.166], ["Ir", "4j", 0.5, 0, 0.3336], ["Au", "2c", 0.5, 0.5, 0]], "relaxed_in": "r²SCAN", "starting_structure": "a guess, made by putting other elements into another crystal's structure, and relaxing or resizing it with learned potentials"}, "ground_state": {"method": "r²SCAN", "program": "our DFT code", "energy_above_hull_meV_per_atom": 11, "magnetic_order": "none"}, "notes_on_the_results": {"notes": ["Within 1.5 eV of the Fermi level the density of states, per eV and atom and averaged over about 0.1 eV, is highest (0.74) at the upper end of that range. Within 1.5 eV of the Fermi level it is lowest (0.32) at −0.55 eV."]}, "run_times": {"this_property": ["Our DFT code, r²SCAN single point with density of states (12 atoms, 8×8×8 k-mesh, 14×14×14 k-mesh for the density of states): 2.2 min on 16 vCPUs (Intel Xeon)."]}}